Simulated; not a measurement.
{"formula": "Ag3S2Br2", "space_group": "C2/m", "property": "Bader charges", "method": {"name": "r²SCAN, with Bader's analysis of the density", "program": "our DFT code", "known_error": "In our tests on over 100 crystals, our DFT code's and VASP's mean charges of an element differed by 0.01 e in the median, and by about 0.3 e at most, in perchlorates, where our DFT code's match a calculation with all the electrons."}, "notes": ["A Bader charge is not an oxidation state: in a salt it's usually smaller, and in an alloy it also counts how the atoms share the space.", "Our own script averages the atoms' charges, and gives any maximum of the density on a bond between two like atoms of a non-metal or metalloid to those atoms.", "Electrons between the atoms, as in an electride, count as an atom's unless the density has a maximum there."], "structure": {"cell": {"a": 14.048, "b": 3.923, "c": 6.109, "beta": 108.4}, "sites": [["Ag", "2a", 0, 0, 0], ["Ag", "4i", 0.3232, 0, 0.3196], ["S", "4i", 0.0573, 0, 0.6507], ["Br", "4i", 0.3293, 0, 0.8031]], "relaxed_in": "r²SCAN", "starting_structure": "a guess, made by putting other elements into another crystal's structure, and relaxing or resizing it with learned potentials"}, "values": {"mean_charges_e": {"Ag": 0.53, "S": -0.27, "Br": -0.53}, "mean_basin_volumes_Å3": {"Ag": 19.6, "S": 21.5, "Br": 29.1}}, "ground_state": {"method": "r²SCAN", "program": "our DFT code", "energy_above_hull_meV_per_atom": 1, "magnetic_order": "none"}, "run_times": {"this_property": ["Our DFT code, r²SCAN single point with Bader charges (7 atoms, 600 k-points): 12 s on 16 vCPUs (Intel Xeon)."]}}